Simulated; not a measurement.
{"reaction": "Ru(C2H5)Cp(CO)2 + TiCl4 → RuCpCl(CO)2 + Ti(C2H5)Cl3", "what": "Exchange of ligands in the gas: C2H5 on Ru changes places with Cl on the Ti of TiCl4.", "abbreviations": {"Cp": "cyclopentadienyl, C5H5"}, "about": "One reaction of two uncharged molecules in the gas. The first is a precursor for atomic layer or chemical vapour deposition, a fragment of one or the product of its earlier exchanges, and the other a co-reactant, etchant, by-product or radical that it may meet. Such reactions run where doses overlap, and are only analogues of those on a surface. The reaction was listed by rule, so the same pair may react faster in another way, and its molecules may never have been made. Each is taken as a monomer, though some, such as BH3 and many of Al's, dimerise. Formulas show which atoms are joined, and no multiple bonds.", "method": {"program": "PySCF 2.15.1, in Gaussian basis sets with density fitting. Elements beyond Kr have scalar-relativistic core potentials, and lighter ones no relativity.", "search": "The learned potential OrbMol-v2 searched each molecule's shapes, conformers and spins. It sought the path from random guesses with the bonds half made, and by drawing the free molecules together, and followed each saddle down on both sides. Isomers of one complex are taken to interconvert freely.", "structures": "The lowest few forms of each molecule and the lowest path's saddles were relaxed in ωB97X-D3(BJ), in def2-TZVP with def2-SVP on C and H. So were that path's intermediates, and the reactants' complex and the deepest one where the potential binds them by over 34 kJ/mol, in one whole spin. That functional also gave the harmonic vibrations (by finite differences), the dipoles, the Mayer bond orders and the Hirshfeld charges, whose free atoms are spherical, spin-restricted Hartree–Fock ones.", "energies": "Single points on those structures in def2-TZVPD, with no counterpoise correction. ωB97M-V is the main method, and each molecule has the spin that is lowest in it. Open shells are unrestricted, and so is a singlet saddle, pair's complex or molecule with a partly filled d shell, where ωB97X-D3(BJ) finds that lower. Those states were tested for stability only in that functional, from which the others start. The d⁰ molecules of Cr, Ru and Os were tested too, unless a doubt says otherwise, but are taken as open shells only where all four functionals prefer that by 8 kJ/mol or more, since exact exchange favours it. Other singlet molecules are restricted and untested. r²SCAN has no exact exchange, and usually puts barriers too low. Spin–orbit coupling is left out, but for the levels of free O, OH and halogen atoms, which are from separate first-order PBE0 runs in our DFT code.", "thermal_terms": "Ideal gases at 1 bar, of rigid rotors with unscaled harmonic vibrations, each in one conformer. The entropy of modes under about 100 cm⁻¹ is damped by Grimme's formula. All the methods share these terms.", "rates": "Transition-state theory from the free reactants over each saddle, with Eckart's tunnelling. That is in series with their meeting, as hard spheres 5 Å across, and with the products' parting, by detailed balance with such a meeting (or for a single product, with its falling apart at kT/h). They're forward rates, in the limit of high pressure, with any complex in a steady state. An error of 10 kJ/mol changes one eightfold at 300 °C. The shared entropies' error can be tenfold too, and isn't in the spread."}, "known_errors": ["Against measurements on small molecules, ωB97M-V missed three of our five marks. Its reaction enthalpies are off by 7 kJ/mol on average (8%) in 27 cases with no transition metal, which passed, and by 20 (24%) in 14 with one, which missed. Its 16 rates of abstraction are off threefold on average, which passed. Its 12 other rates are off twentyfold, and their changes between like cases by 106%, which missed. The worst are its only two of transition metals: Ti(NMe2)4 with NH3 is ten million times too slow, for no known reason, and Fe(CO)4 with H2, which changes spin, 20,000 times too fast. Its 20 activation energies are off by 7 kJ/mol (42%), which missed. In that order CCSD(T), which lacks that Ti case, is off by 6%, 16%, elevenfold, eightfold and 21%. Four more cases have no calculated rate. Nearly all the rates are of silanes and germanes, and none is of Mo, W, Ru, Rh or Ir, nor of an exchange between centres, a silylation, an addition to an oxo or a transfer of O.", "In 47 random cases with a rate, most of them small, a separate search from other random starts gave one over ten times higher in 1 (2%), by 300,000 times, and over ten times lower in 2.", "DFT refines only the potential's lowest saddle for a stage, unless that fails. "], "molecules": {"Ru(C2H5)Cp(CO)2": {"spin": "singlet", "reacting_bonds": ["Ru–C 2.13 Å, order 0.91"], "charges_e": ["Ru +0.33"], "dipole_D": 2.94, "symmetry_number": 1}, "TiCl4": {"spin": "singlet", "reacting_bonds": ["Ti–Cl 2.16 Å, order 1.20"], "dipole_D": 0.0, "symmetry_number": 12}, "RuCpCl(CO)2": {"spin": "singlet", "reacting_bonds": ["Ru–Cl 2.37 Å, order 0.89"], "charges_e": ["Ru +0.33"], "dipole_D": 5.83, "symmetry_number": 1}, "Ti(C2H5)Cl3": {"spin": "singlet", "reacting_bonds": ["Ti–C 2.01 Å, order 1.14"], "dipole_D": 2.26, "symmetry_number": 1}}, "reaction_enthalpy_at_298_K_kJ_mol": {"ωB97M-V": 44.3, "PW6B95-D3(BJ)": 54.3, "PBE0-D3(BJ)": 58.7, "r²SCAN-D4": 72.4, "range": "28.1 kJ/mol, 49% of their mean size", "signs": "agree"}, "of_which_zero_point_kJ_mol": -5.5, "reaction_entropy_at_298_K_J_mol_K": 30.5, "ωB97M-V_reaction_free_energy_at_1_bar_kJ_mol": {"100 °C": 33.2, "200 °C": 30.6, "300 °C": 27.9, "400 °C": 25.2}, "paths": [{"whole_spin": "singlet", "tries": 208, "path": "The lowest found. A lower one may exist.", "stages": [{"imaginary_mode_cm-1": "138i", "enthalpy_over_the_free_reactants_at_298_K_kJ_mol": {"ωB97M-V": 117.5, "PW6B95-D3(BJ)": 116.6, "PBE0-D3(BJ)": 128.6, "r²SCAN-D4": 140.0, "range": "23.4 kJ/mol, 19% of their mean size", "signs": "agree"}, "of_which_zero_point_kJ_mol": -2.1, "entropy_at_298_K_J_mol_K": -176.6, "parting": ["Ru–C 2.99 Å, order 0.16", "Ti–Cl 2.42 Å, order 0.69"], "forming": ["Ru–Cl 3.04 Å, order 0.25", "Ti–C 2.11 Å, order 0.98"], "charge_on_the_first_reactants_atoms_e": 0.51, "structure_Å": "Ru 0.00 0.00 0.00; C -2.45 1.03 -1.36; H -1.95 0.90 -0.37; H -1.91 0.46 -2.13; C -2.59 2.50 -1.72; H -3.04 3.08 -0.90; H -3.25 2.62 -2.60; H -1.62 2.96 -1.98; C -0.78 -0.96 1.88; H -1.74 -1.49 1.89; C -0.63 0.47 2.07; H -1.44 1.15 2.33; C 0.74 0.78 1.91; H 1.19 1.77 1.99; C 1.43 -0.43 1.53; H 2.50 -0.52 1.36; C 0.47 -1.51 1.59; H 0.68 -2.56 1.37; C 0.60 1.56 -0.89; O 1.03 2.52 -1.34; C 0.65 -1.13 -1.42; O 1.09 -1.83 -2.19; Ti -4.04 -0.23 -0.81; Cl -5.11 -1.35 -2.38; Cl -5.41 1.53 -0.78; Cl -4.20 -0.59 1.41; Cl -2.24 -1.85 -0.89"}], "lowest_complexes_found": [{"what": "the products' complex", "enthalpy_over_the_free_reactants_at_298_K_kJ_mol": {"ωB97M-V": -3.4, "PW6B95-D3(BJ)": 7.2, "PBE0-D3(BJ)": 15.9, "r²SCAN-D4": 36.3, "range": "39.7 kJ/mol, 253% of their mean size", "signs": "differ"}, "entropy_at_298_K_J_mol_K": -161.6, "parting": ["Ru–C 6.13 Å, order 0.00", "Ti–Cl 2.69 Å, order 0.37"], "forming": ["Ru–Cl 2.39 Å, order 0.72", "Ti–C 2.05 Å, order 1.15"], "charge_on_the_first_reactants_atoms_e": 0.34}]}], "rates": {"°C": [100, 200, 300, 400], "log10_rate_constant_cm3_per_molecule_and_s": {"ωB97M-V": [-32.2, -28.7, -26.3, -24.6], "PW6B95-D3(BJ)": [-32.1, -28.5, -26.2, -24.6], "PBE0-D3(BJ)": [-33.8, -29.9, -27.3, -25.5], "r²SCAN-D4": [-35.4, -31.1, -28.3, -26.4], "range": [3.3, 2.6, 2.1, 1.8]}, "ωB97M-V_log10_chance_per_collision": [-22.5, -19.0, -16.7, -15.1], "ωB97M-V_limited_at_300_°C_by": "a saddle", "ωB97M-V_tunnelling_factor_at_the_highest_saddle": [1.0, 1.0, 1.0, 1.0]}, "run_times": ["search over shapes, conformers and spins, with the learned potential OrbMol-v2, 4 runs (5 to 22 atoms): 18 to 219 s each on 4 vCPUs (AMD EPYC, Intel Xeon).", "ωB97X-D3(BJ) relaxations and vibrations, and single points in four functionals, in PySCF, 4 runs (5 to 22 atoms): 186 to 4,046 s each on 8 vCPUs (AMD EPYC, Intel Xeon).", "search for a reaction's path, with the learned potential OrbMol-v2, 2 runs (27 atoms): 1,633 to 1,804 s each on 16 vCPUs (Intel Xeon).", "ωB97X-D3(BJ) saddle search and vibrations, and single points in four functionals, in PySCF (27 atoms): 5,136 s on 32 vCPUs (AMD EPYC).", "ωB97X-D3(BJ) relaxation of a complex, its vibrations, and single points in four functionals, in PySCF (27 atoms): 7,115 s on 32 vCPUs (Intel Xeon)."]}